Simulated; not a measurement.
{"formula": "LaNiPdAs2", "space_group": "P4/nmm", "property": "Bader charges", "method": {"name": "r²SCAN, with Bader's analysis of the density", "program": "our DFT code", "known_error": "In our tests on over 100 crystals, our DFT code's and VASP's mean charges of an element differed by 0.01 e in the median, and by about 0.3 e at most, in perchlorates, where our DFT code's match a calculation with all the electrons."}, "notes": ["A Bader charge is not an oxidation state: in a salt it's usually smaller, and in an alloy it also counts how the atoms share the space.", "Our own script averages the atoms' charges, and gives any maximum of the density on a bond between two like atoms of a non-metal or metalloid to those atoms.", "Electrons between the atoms, as in an electride, count as an atom's unless the density has a maximum there."], "values": {"mean_charges_e": {"La": 1.61, "Ni": -0.12, "Pd": -0.36, "As": -0.57}, "mean_basin_volumes_Å3": {"La": 20.7, "Ni": 13.1, "Pd": 18.2, "As": 19.6}}, "structure": {"origin_choice": 2, "cell": {"a": 4.36, "c": 9.581}, "sites": [["La", "2c", 0.25, 0.25, 0.2562], ["Ni", "2c", 0.25, 0.25, 0.6064], ["Pd", "2a", 0.75, 0.25, 0], ["As", "2b", 0.75, 0.25, 0.5], ["As", "2c", 0.25, 0.25, 0.8539]], "relaxed_in": "r²SCAN", "starting_structure": "a guess, made by putting other elements into another crystal's structure, and relaxing or resizing it with learned potentials"}, "ground_state": {"method": "r²SCAN", "program": "our DFT code", "energy_above_hull_meV_per_atom": 0, "magnetic_order": "none"}, "run_times": {"this_property": ["Our DFT code, r²SCAN single point with Bader charges (10 atoms, 486 k-points): 33 s on 4 vCPUs (AMD EPYC)."]}}